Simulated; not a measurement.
{"material": "I-42d AgGaS₂(110) on Pnma SrCaGe(001)", "family": "junctions of semiconductors and insulators", "design": {"substrate": "SrCaGe", "film": "AgGaS2", "fit": 1}, "method": "One abrupt interface between two stoichiometric slabs in vacuum, at 0 K, with the film strained to the substrate. Indices are on the axes of each space group's standard setting. Each crystal was relaxed beforehand in r²SCAN+rVV10 in VASP. The learned potential PET-MAD ranked its faces and endings, and with D3 chose the arrangement, and but for magnetic metals and some other magnets set the film's thinning and inner displacements and each slab's far face, which DFT holds as they are. r²SCAN+rVV10 in our DFT code (PAW, 480 eV, dipole correction) relaxed up to 6 Å on each side of the interface, and the same atoms of each slab alone, for up to three pairs of endings. The values are those of the pair with the highest work of separation less the cost of its two cuts, which is the potential's less what the bare slabs gain in DFT. Band edges are those of the unstrained bulk crystals in HSE06, plus any spin–orbit shift from r²SCAN in VASP, lined up by the atoms' potentials in each slab's middle, and followed to the interface along any field there.", "check_against_measurements": {"summary": "The valence offsets were compared with published measurements on 103 pairs, whatever face was measured, and the conduction offsets on 40, many of them derived from measured gaps. They were 0.91 and 0.93 eV off (root mean square). Half of the valence offsets were within 0.38 eV, but 19 missed by over 1 eV, and the worst by 3.9 eV. Sorted afterwards, those with a face that is said to be made neutral by a partly filled plane, or with a warning of a field, did no better than predicting no change, and those with a gap of over 6 eV were about 1.2 eV off. The work and the dipole are unchecked. About a fifth of the library was added after this comparison: most of its magnets, ordered alloys and semimetals, every crystal of over 24 atoms, and those with Pr, Nd or a noble gas.", "properties": {"valence offset": {"bar": "missed, with a mean error in a change of 0.92 eV, against a bar of 0.35 and 1.76 for predicting no change", "least_change_taken_as_resolved": "0.95 eV"}, "conduction offset": {"bar": "missed, with a mean error in a change of 0.70 eV, against a bar of 0.35 and 1.42 for predicting no change", "least_change_taken_as_resolved": "0.95 eV"}}}, "known_limit": "Our DFT code often warns that a k-mesh, which is shifted off Γ, lacks the crystal's symmetry. For 107 bulk crystals with that warning, the HSE06 gaps were within 0.1 eV of VASP's. Its effect on the slabs is untested.", "warnings": ["Nothing tests how far the two crystals would react in time, or whether this interface could be grown. Other faces, endings or oxygen contents can give very different values."], "caution": "Some of these results are doubtful; see the notes after them.", "substrate": {"formula": "SrCaGe", "space_group": "Pnma", "lattice_lengths_A": [8.089, 4.923, 9.116], "face": "(001)", "cells_in_the_ending": 1, "outer_planes_before_relaxing": "Sr, CaGe at 0.8 Å, CaGe at 2.5 Å", "on_the_relaxed_bare_face": "each element's outermost atom lies at a depth of 0.0 Å for Sr, 0.8 Å for Ca and 0.8 Å for Ge", "hse06_gap_eV": 0.86, "r2scan_rvv10_gap_without_spin_orbit_coupling_eV": 0.73, "spin_orbit_coupling_included": true, "bare_ionisation_energy_eV": 2.68, "bare_electron_affinity_eV": 1.82}, "film": {"formula": "AgGaS2", "space_group": "I-42d", "lattice_lengths_A": [5.735, 5.735, 10.313], "face": "(110)", "cells_in_the_ending": 1, "outer_planes_before_relaxing": "AgGaS, S at 0.3 Å, AgGaS at 2.1 Å, S at 2.3 Å", "on_the_relaxed_bare_face": "each element's outermost atom lies at a depth of 0.0 Å for S, 1.0 Å for Ag and 1.1 Å for Ga", "note": "The lattice lengths are the unstrained crystal's, and the bare levels the strained film's.", "hse06_gap_eV": 2.27, "r2scan_rvv10_gap_without_spin_orbit_coupling_eV": 1.56, "spin_orbit_coupling_included": true, "bare_ionisation_energy_eV": 6.49, "bare_electron_affinity_eV": 4.21}, "fit": "2 cells of AgGaS₂(110) on 2 of SrCaGe(001), with [1-10] along [100], in 79.6 Å² and 148 atoms; the film is strained by −0.3% and −4.5% in the plane and +2.8% along its normal", "values": {"valence_offset_eV": -0.89, "conduction_offset_eV": 0.53, "work_of_separation_J_per_m2": 1.32, "shortest_distance_across_A": 2.5, "interface_dipole_eV": 2.92, "alignment": "straddling (type I), with the lower conduction edge in SrCaGe and the higher valence edge in SrCaGe"}, "standard_errors": {}, "definitions": {"valence_offset_eV": "The film's valence edge less the substrate's.", "conduction_offset_eV": "The film's conduction edge less the substrate's.", "work_of_separation_J_per_m2": "The energy to part the interface into two relaxed slabs, with the film still strained.", "shortest_distance_across_A": "The shortest distance between an atom of the substrate and one of the film.", "interface_dipole_eV": "How far joining raises the film's levels against the substrate's, from where a common vacuum level puts them."}, "search": ["the learned potential PET-MAD, with D3's dispersion, relaxed 32 placings, and has a work of separation of 1.46 J/m² for this one", "SrCaGe ends, before relaxing and in one cell of its face, in Sr, CaGe at 0.8 Å, CaGe at 2.5 Å", "AgGaS₂ ends, before relaxing and in one cell of its face, in AgGaS, S at 0.3 Å, AgGaS at 2.1 Å, S at 2.3 Å"], "other_endings": [], "bonding": "shortest distance across 2.50 Å (Ga–Ge, the film's atom first); contacts within 1.17 times their covalent radii and 0.7 Å of both atoms' shortest: Ga–Ge 1.3 per nm² at 2.50 Å, Ag–Ge 2.5 per nm² at 2.67–2.87 Å, S–Ca 3.8 per nm² at 2.84–3.16 Å, S–Sr 7.5 per nm² at 2.87–3.10 Å, Ag–Ca 3.8 per nm² at 2.95–3.20 Å, Ga–Ca 1.3 per nm² at 3.05 Å, Ag–Sr 2.5 per nm² at 3.15–3.43 Å", "structure": {"cell_A": [[0.0, 8.089, 0.0], [-9.845, 0.0, 0.0], [0.0, 0.0, 60.48]], "symbols": "Sr Ge Ca Ca Ge Sr Sr Ge Ca Ca Ge Sr Sr Ge Ca Ca Ge Sr Sr Ge Ca Ca Ge Sr Sr Ge Ca Ca Ge Sr Sr Ge Ca Ca Ge Sr Sr Ge Ca Ca Ge Sr Sr Ge Ca Ca Ge Sr Sr Ge Ca Ca Ge Sr Sr Ge Ca Ca Ge Sr S Ag Ga S S Ag Ga S S Ag Ga S S Ag Ga S S Ag Ga S S Ag Ga S S Ag Ga S S Ag Ga S S Ag Ga S S Ag Ga S S Ag Ga S S Ag Ga S S Ag Ga S S Ag Ga S S Ag Ga S S Ag Ga S S Ag Ga S S Ag Ga S S Ag Ga S S Ag Ga S S Ag Ga S S Ag Ga S", "substrate_atoms": 60, "positions_from_the_learned_potential_A": [[-1.23, 3.72, 7.71], [-3.69, 1.97, 8.55], [-3.7, 7.1, 8.53], [-1.23, 1.13, 10.02], [-1.24, 6.14, 10.15], [-3.69, 3.94, 10.95], [-3.69, 7.97, 12.22], [-1.23, 2.16, 12.91], [-1.23, 5.24, 13.2], [-3.69, 2.85, 14.55], [-3.69, 5.93, 14.84], [-1.23, 0.17, 15.5], [-1.23, 4.22, 16.8], [-3.69, 1.89, 17.46], [-3.69, 6.89, 17.75], [-1.23, 1.19, 19.11], [-1.23, 6.2, 19.4], [-3.69, 3.87, 20.06], [-3.69, 7.91, 21.36], [-1.23, 2.16, 22.02], [-1.23, 5.24, 22.31], [-3.69, 2.85, 23.66], [-3.69, 5.93, 23.95], [-1.32, 0.14, 24.76], [-1.28, 4.09, 25.98], [-3.71, 1.75, 26.51], [-3.71, 6.84, 27.13], [-1.09, 1.12, 28.48], [-1.07, 6.24, 28.19], [-2.55, 6.04, 30.88], [-6.15, 3.72, 7.71], [-8.62, 1.97, 8.55], [-8.62, 7.1, 8.53], [-6.15, 1.13, 10.02], [-6.16, 6.14, 10.15], [-8.62, 3.94, 10.95], [-8.61, 7.97, 12.22], [-6.15, 2.16, 12.91], [-6.15, 5.24, 13.2], [-8.61, 2.85, 14.55], [-8.61, 5.93, 14.84], [-6.15, 0.17, 15.5], [-6.15, 4.22, 16.8], [-8.61, 1.89, 17.46], [-8.61, 6.89, 17.75], [-6.15, 1.19, 19.11], [-6.15, 6.2, 19.4], [-8.61, 3.87, 20.06], [-8.61, 7.91, 21.36], [-6.15, 2.16, 22.02], [-6.15, 5.24, 22.31], [-8.61, 2.85, 23.66], [-8.61, 5.93, 23.95], [-6.08, 0.21, 24.73], [-6.09, 4.0, 26.09], [-8.6, 1.96, 26.49], [-8.6, 6.98, 26.66], [-6.16, 1.03, 28.76], [-6.42, 6.13, 28.44], [-8.66, 3.98, 29.24], [-0.12, 0.23, 52.77], [-1.0, 2.27, 51.74], [-0.9, 6.62, 51.7], [-9.84, 4.6, 52.05], [-7.49, 2.49, 50.2], [-4.03, 4.41, 50.42], [-8.72, 4.41, 50.11], [-2.65, 2.32, 49.86], [-0.1, 4.3, 48.18], [-1.33, 6.49, 47.96], [-1.36, 2.43, 48.0], [-0.06, 0.58, 47.91], [-2.58, 2.58, 46.1], [-8.77, 4.46, 45.93], [-3.84, 4.46, 45.93], [-7.5, 2.29, 45.77], [-0.12, 0.26, 44.01], [-1.39, 2.43, 43.85], [-1.38, 6.48, 43.85], [-0.13, 4.6, 43.68], [-7.51, 2.58, 41.93], [-3.85, 4.46, 41.76], [-8.76, 4.46, 41.76], [-2.58, 2.29, 41.6], [-0.12, 4.31, 39.84], [-1.39, 6.47, 39.68], [-1.38, 2.44, 39.68], [-0.13, 0.56, 39.51], [-2.58, 2.58, 37.76], [-8.77, 4.46, 37.59], [-3.84, 4.46, 37.59], [-7.5, 2.29, 37.43], [-9.79, 0.21, 35.56], [-1.26, 2.37, 35.63], [-1.3, 6.5, 35.56], [-0.09, 4.61, 35.37], [-7.65, 2.54, 33.71], [-3.93, 4.35, 33.51], [-8.81, 4.48, 33.4], [-2.52, 2.18, 33.45], [-0.4, 4.27, 31.67], [-8.76, 7.12, 29.57], [-1.6, 2.2, 31.3], [-8.47, 1.35, 30.42], [-5.04, 4.28, 52.77], [-5.93, 6.31, 51.74], [-5.82, 2.58, 51.7], [-4.92, 0.56, 52.05], [-2.57, 6.54, 50.2], [-8.96, 0.37, 50.42], [-3.79, 0.36, 50.11], [-7.58, 6.37, 49.86], [-5.02, 0.25, 48.18], [-6.26, 2.44, 47.96], [-6.28, 6.48, 48.0], [-4.98, 4.62, 47.91], [-7.51, 6.63, 46.1], [-3.85, 0.41, 45.93], [-8.76, 0.41, 45.93], [-2.58, 6.33, 45.77], [-5.04, 4.31, 44.01], [-6.31, 6.47, 43.85], [-6.3, 2.44, 43.85], [-5.05, 0.56, 43.68], [-2.58, 6.63, 41.93], [-8.77, 0.41, 41.76], [-3.84, 0.41, 41.76], [-7.5, 6.33, 41.6], [-5.04, 0.26, 39.84], [-6.31, 2.43, 39.68], [-6.3, 6.48, 39.68], [-5.05, 4.6, 39.51], [-7.51, 6.63, 37.76], [-3.85, 0.41, 37.59], [-8.76, 0.41, 37.59], [-2.58, 6.33, 37.43], [-5.12, 4.34, 35.71], [-6.53, 6.44, 35.29], [-6.32, 2.42, 35.53], [-5.15, 0.48, 35.35], [-2.59, 6.59, 33.7], [-8.71, 0.35, 32.84], [-3.86, 0.38, 33.49], [-7.47, 6.25, 32.88], [-4.79, 0.03, 31.37], [-6.26, 2.27, 31.61], [-6.08, 6.12, 30.9], [-4.8, 4.22, 31.15]], "relaxed_positions_A": [[-1.23, 3.72, 7.71], [-3.69, 1.97, 8.55], [-3.7, 7.1, 8.53], [-1.23, 1.13, 10.02], [-1.24, 6.14, 10.15], [-3.69, 3.94, 10.95], [-3.69, 7.97, 12.22], [-1.23, 2.16, 12.91], [-1.23, 5.24, 13.2], [-3.69, 2.85, 14.55], [-3.69, 5.93, 14.84], [-1.23, 0.17, 15.5], [-1.23, 4.22, 16.8], [-3.69, 1.89, 17.46], [-3.69, 6.89, 17.75], [-1.23, 1.19, 19.11], [-1.23, 6.2, 19.4], [-3.69, 3.87, 20.06], [-3.69, 7.91, 21.36], [-1.23, 2.16, 22.02], [-1.23, 5.24, 22.31], [-3.69, 2.85, 23.66], [-3.69, 5.93, 23.95], [-1.29, 0.13, 24.75], [-1.27, 4.1, 25.95], [-3.7, 1.71, 26.5], [-3.72, 6.81, 27.12], [-1.11, 1.12, 28.48], [-1.07, 6.24, 28.17], [-2.55, 6.06, 30.88], [-6.15, 3.72, 7.71], [-8.62, 1.97, 8.55], [-8.62, 7.1, 8.53], [-6.15, 1.13, 10.02], [-6.16, 6.14, 10.15], [-8.62, 3.94, 10.95], [-8.61, 7.97, 12.22], [-6.15, 2.16, 12.91], [-6.15, 5.24, 13.2], [-8.61, 2.85, 14.55], [-8.61, 5.93, 14.84], [-6.15, 0.17, 15.5], [-6.15, 4.22, 16.8], [-8.61, 1.89, 17.46], [-8.61, 6.89, 17.75], [-6.15, 1.19, 19.11], [-6.15, 6.2, 19.4], [-8.61, 3.87, 20.06], [-8.61, 7.91, 21.36], [-6.15, 2.16, 22.02], [-6.15, 5.24, 22.31], [-8.61, 2.85, 23.66], [-8.61, 5.93, 23.95], [-6.09, 0.21, 24.7], [-6.11, 4.01, 26.07], [-8.59, 1.94, 26.5], [-8.58, 6.96, 26.68], [-6.11, 1.02, 28.8], [-6.4, 6.12, 28.46], [-8.66, 3.97, 29.26], [-0.13, 0.23, 52.78], [-1.01, 2.27, 51.75], [-0.91, 6.62, 51.71], [-9.85, 4.61, 52.06], [-7.5, 2.49, 50.21], [-4.04, 4.41, 50.43], [-8.72, 4.41, 50.12], [-2.66, 2.32, 49.87], [-0.1, 4.3, 48.19], [-1.34, 6.49, 47.97], [-1.37, 2.43, 48.01], [-0.07, 0.58, 47.92], [-2.59, 2.58, 46.11], [-8.78, 4.46, 45.94], [-3.85, 4.46, 45.94], [-7.51, 2.29, 45.78], [-0.12, 0.27, 44.02], [-1.4, 2.43, 43.86], [-1.39, 6.48, 43.86], [-0.13, 4.6, 43.69], [-7.51, 2.58, 41.94], [-3.86, 4.46, 41.77], [-8.77, 4.46, 41.77], [-2.59, 2.29, 41.61], [-0.12, 4.31, 39.85], [-1.4, 6.47, 39.69], [-1.39, 2.44, 39.69], [-0.13, 0.56, 39.52], [-2.59, 2.58, 37.77], [-8.78, 4.46, 37.6], [-3.85, 4.46, 37.6], [-7.51, 2.29, 37.44], [-9.79, 0.21, 35.57], [-1.26, 2.36, 35.64], [-1.32, 6.5, 35.57], [-0.1, 4.61, 35.37], [-7.66, 2.55, 33.7], [-3.91, 4.36, 33.53], [-8.82, 4.48, 33.41], [-2.52, 2.18, 33.43], [-0.4, 4.27, 31.67], [-8.84, 7.1, 29.61], [-1.6, 2.2, 31.29], [-8.44, 1.34, 30.39], [-5.05, 4.28, 52.78], [-5.93, 6.32, 51.75], [-5.83, 2.58, 51.71], [-4.92, 0.56, 52.06], [-2.57, 6.54, 50.21], [-8.96, 0.37, 50.43], [-3.8, 0.36, 50.12], [-7.58, 6.37, 49.87], [-5.03, 0.25, 48.19], [-6.26, 2.45, 47.97], [-6.29, 6.48, 48.01], [-4.99, 4.62, 47.92], [-7.51, 6.63, 46.11], [-3.86, 0.41, 45.94], [-8.77, 0.41, 45.94], [-2.59, 6.33, 45.78], [-5.05, 4.31, 44.02], [-6.32, 6.47, 43.86], [-6.31, 2.44, 43.86], [-5.06, 0.56, 43.69], [-2.59, 6.63, 41.94], [-8.78, 0.41, 41.77], [-3.85, 0.41, 41.77], [-7.51, 6.33, 41.61], [-5.05, 0.27, 39.85], [-6.32, 2.43, 39.69], [-6.31, 6.48, 39.69], [-5.06, 4.6, 39.52], [-7.51, 6.63, 37.77], [-3.86, 0.41, 37.6], [-8.77, 0.41, 37.6], [-2.59, 6.33, 37.44], [-5.13, 4.32, 35.71], [-6.53, 6.42, 35.31], [-6.33, 2.42, 35.53], [-5.16, 0.49, 35.35], [-2.6, 6.59, 33.7], [-8.71, 0.36, 32.82], [-3.87, 0.39, 33.5], [-7.48, 6.26, 32.9], [-4.81, 0.04, 31.37], [-6.28, 2.32, 31.59], [-6.1, 6.13, 30.94], [-4.8, 4.25, 31.17]], "largest_force_eV_per_A": 0.055}, "notes_on_the_results": {"warnings": ["The joined cell has next to no gap in r²SCAN, so the offsets depend on how the states there are filled.", "The joined cell has rearranged, moving an atom of Sr in SrCaGe by 3.0 Å and an atom of Ag in AgGaS₂ by 3.0 Å, and another search could end elsewhere.", "The crystals have begun to react or mix, and the values include that. These atoms have lost at least half of their shortest bonds to their own crystal, and are bonded to the other: 1 Ag of AgGaS₂ (from S to Ge)."]}, "run_times": ["structure search with the learned potential PET-MAD and D3 (148 atoms): 217 s on 16 vCPUs (Intel Xeon).", "r²SCAN+rVV10 potentials and edges of a bulk crystal in our DFT code, 2 runs (8 to 12 atoms): 6 to 16 s each on 16 vCPUs (AMD EPYC).", "HSE06 band edges of a bulk crystal in our DFT code, 2 runs (8 to 12 atoms): 9 to 11 s each on 16 vCPUs (AMD EPYC).", "r²SCAN+rVV10 relaxation of a slab in our DFT code, 3 runs (60 to 148 atoms): 44 to 601 s each on 16 vCPUs (Intel Xeon).", "r²SCAN+rVV10 single point of a slab in our DFT code, 3 runs (60 to 148 atoms): 64 to 291 s each on 16 vCPUs (Intel Xeon)."]}